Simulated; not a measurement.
{"material": "Pm-3m SrTiO₃(100) on F-43m GaSb(100)", "family": "junctions of semiconductors and insulators", "design": {"substrate": "GaSb", "film": "SrTiO3", "fit": 1}, "method": "One abrupt interface between two stoichiometric slabs in vacuum, at 0 K, with the film strained to the substrate. Indices are on the axes of each space group's standard setting. Each crystal was relaxed beforehand in r²SCAN+rVV10 in VASP. The learned potential PET-MAD ranked its faces and endings, and with D3 chose the arrangement, and but for magnetic metals and some other magnets set the film's thinning and inner displacements and each slab's far face, which DFT holds as they are. r²SCAN+rVV10 in our DFT code (PAW, 480 eV, dipole correction) relaxed up to 6 Å on each side of the interface, and the same atoms of each slab alone, for up to three pairs of endings. The values are those of the pair with the highest work of separation less the cost of its two cuts, which is the potential's less what the bare slabs gain in DFT. Band edges are those of the unstrained bulk crystals in HSE06, plus any spin–orbit shift from r²SCAN in VASP, lined up by the atoms' potentials in each slab's middle, and followed to the interface along any field there.", "check_against_measurements": {"summary": "The valence offsets were compared with published measurements on 103 pairs, whatever face was measured, and the conduction offsets on 40, many of them derived from measured gaps. They were 0.91 and 0.93 eV off (root mean square). Half of the valence offsets were within 0.38 eV, but 19 missed by over 1 eV, and the worst by 3.9 eV. Sorted afterwards, those with a face that is said to be made neutral by a partly filled plane, or with a warning of a field, did no better than predicting no change, and those with a gap of over 6 eV were about 1.2 eV off. The work and the dipole are unchecked. About a fifth of the library was added after this comparison: most of its magnets, ordered alloys and semimetals, every crystal of over 24 atoms, and those with Pr, Nd or a noble gas.", "properties": {"valence offset": {"bar": "missed, with a mean error in a change of 0.92 eV, against a bar of 0.35 and 1.76 for predicting no change", "least_change_taken_as_resolved": "0.95 eV"}, "conduction offset": {"bar": "missed, with a mean error in a change of 0.70 eV, against a bar of 0.35 and 1.42 for predicting no change", "least_change_taken_as_resolved": "0.95 eV"}}}, "known_limit": "Our DFT code often warns that a k-mesh, which is shifted off Γ, lacks the crystal's symmetry. For 107 bulk crystals with that warning, the HSE06 gaps were within 0.1 eV of VASP's. Its effect on the slabs is untested.", "warnings": ["Nothing tests how far the two crystals would react in time, or whether this interface could be grown. Other faces, endings or oxygen contents can give very different values."], "caution": "Some of these results are doubtful; see the notes after them.", "substrate": {"formula": "GaSb", "space_group": "F-43m", "lattice_lengths_A": [6.11, 6.11, 6.11], "face": "(100)", "cells_in_the_ending": 2, "outer_planes_before_relaxing": "Ga, Sb₂ at 1.5 Å", "on_the_relaxed_bare_face": "each element's outermost atom lies at a depth of 0.0 Å for Ga and 0.1 Å for Sb", "hse06_gap_eV": 0.61, "r2scan_rvv10_gap_without_spin_orbit_coupling_eV": 0.49, "spin_orbit_coupling_included": true, "bare_ionisation_energy_eV": 4.34, "bare_electron_affinity_eV": 3.73}, "film": {"formula": "SrTiO3", "space_group": "Pm-3m", "lattice_lengths_A": [3.902, 3.902, 3.902], "face": "(100)", "cells_in_the_ending": 1, "outer_planes_before_relaxing": "TiO₂, SrO at 2.0 Å", "on_the_relaxed_bare_face": "each element's outermost atom lies at a depth of 0.0 Å for O, 0.1 Å for Ti and 1.8 Å for Sr", "note": "The lattice lengths are the unstrained crystal's, and the bare levels the strained film's.", "hse06_gap_eV": 3.34, "r2scan_rvv10_gap_without_spin_orbit_coupling_eV": 2.27, "spin_orbit_coupling_included": true, "bare_ionisation_energy_eV": 7.18, "bare_electron_affinity_eV": 3.84}, "fit": "5 cells of SrTiO₃(100) on 4 of GaSb(100), with [02-1] along [01-1], in 74.7 Å² and 189 atoms; the film is strained by −1.0% and −1.0% in the plane and +0.8% along its normal", "values": {"valence_offset_eV": -3.43, "conduction_offset_eV": -0.71, "work_of_separation_J_per_m2": 0.77, "shortest_distance_across_A": 2.02, "interface_dipole_eV": -0.59, "alignment": "a broken gap (type III), with the lower conduction edge in SrTiO₃ and the higher valence edge in GaSb"}, "standard_errors": {"valence_offset_eV": 0.2, "conduction_offset_eV": 0.2, "interface_dipole_eV": 0.2}, "definitions": {"valence_offset_eV": "The film's valence edge less the substrate's.", "conduction_offset_eV": "The film's conduction edge less the substrate's.", "work_of_separation_J_per_m2": "The energy to part the interface into two relaxed slabs, with the film still strained.", "shortest_distance_across_A": "The shortest distance between an atom of the substrate and one of the film.", "interface_dipole_eV": "How far joining raises the film's levels against the substrate's, from where a common vacuum level puts them.", "standard_errors": "Rough allowances for tied endings, a field in a slab, charge in r²SCAN's bands or a semimetal's gap on the k-mesh. They aren't statistical, and leave out the method's own error."}, "search": ["the learned potential PET-MAD, with D3's dispersion, relaxed 32 placings of 4 pairs of endings, and has a work of separation of 0.83 J/m² for this one", "GaSb(100) is made neutral by a partly filled outer plane, and ends, before relaxing and in 2 cells of its face, in Ga, Sb₂ at 1.5 Å", "SrTiO₃ ends, before relaxing and in one cell of its face, in TiO₂, SrO at 2.0 Å"], "other_endings": ["in the same DFT with SrTiO₃ ending in SrO, TiO₂ at 2.0 Å, which ranks 0.07 J/m² behind: valence offset −2.20 eV, conduction offset +0.52 eV, dipole −1.97 eV and work of separation 0.70 J/m², with a bare ionisation energy of 4.57 eV for SrTiO₃ and O–Ga nearest across (its joined cell's furthest atom, of Ga, moved 1.60 Å; less sure, for states deep in a bare slab's gap, a rearranged joined cell and a rearranged bare slab)", "in the same DFT with GaSb ending in Sb, Ga₂ at 1.5 Å and SrTiO₃ ending in SrO, TiO₂ at 2.0 Å, which ranks 0.57 J/m² behind: valence offset −1.86 eV, conduction offset +0.86 eV, dipole −2.32 eV and work of separation 0.47 J/m², with a bare ionisation energy of 5.03 eV for GaSb, a bare ionisation energy of 4.57 eV for SrTiO₃ and O–Sb nearest across (its joined cell's furthest atom, of Sb, moved 1.22 Å; less sure, for states deep in a bare slab's gap and a rearranged joined cell)"], "bonding": "shortest distance across 2.02 Å (O–Ga, the film's atom first); contacts within 1.17 times their covalent radii and 0.7 Å of both atoms' shortest: O–Ga 5.4 per nm² at 2.02–2.03 Å, Ti–Ga 2.7 per nm² at 2.71 Å, Ti–Sb 5.4 per nm² at 2.95–3.38 Å", "structure": {"cell_A": [[0.0, 8.64, 0.0], [-8.64, 0.0, 0.0], [0.0, 0.0, 56.0]], "symbols": "Ga Sb Sb Ga Ga Sb Sb Ga Ga Sb Sb Ga Ga Sb Sb Ga Ga Sb Sb Ga Ga Sb Sb Ga Ga Sb Sb Ga Ga Sb Sb Ga Ga Sb Sb Ga Ga Sb Sb Ga Ga Sb Sb Ga Ga Sb Sb Ga Ga Sb Sb Ga Ga Sb Sb Ga Ga Sb Sb Ga Ga Sb Sb Ga Sr O Ti O O Sr O Ti O O Sr O Ti O O Sr O Ti O O Sr O Ti O O Sr O Ti O O Sr O Ti O O Sr O Ti O O Sr O Ti O O Sr O Ti O O Sr O Ti O O Sr O Ti O O Sr O Ti O O Sr O Ti O O Sr O Ti O O Sr O Ti O O Sr O Ti O O Sr O Ti O O Sr O Ti O O Sr O Ti O O Sr O Ti O O Sr O Ti O O Sr O Ti O O Sr O Ti O O Sr O Ti O O", "substrate_atoms": 64, "positions_from_the_learned_potential_A": [[-4.31, 4.32, 6.93], [-6.8, 4.32, 7.05], [-1.82, 4.32, 7.04], [-2.16, 6.48, 8.65], [-2.16, 2.16, 8.65], [-8.64, 2.15, 10.22], [-0.0, 6.49, 10.22], [-0.0, 0.0, 11.74], [-0.0, 4.32, 11.74], [-6.48, 4.32, 13.27], [-2.16, 4.32, 13.27], [-6.48, 2.16, 14.8], [-6.48, 6.48, 14.8], [-0.0, 2.16, 16.32], [-0.0, 6.48, 16.32], [-4.32, 4.32, 17.85], [0.0, 4.32, 17.85], [-6.48, 4.32, 19.38], [-2.16, 4.32, 19.38], [-6.48, 2.16, 20.91], [-2.16, 2.16, 20.91], [0.0, 2.16, 22.43], [-0.0, 6.48, 22.43], [-4.32, 4.32, 23.96], [0.0, 4.32, 23.96], [-6.49, 4.26, 25.47], [-2.15, 4.34, 25.48], [-2.16, 6.48, 27.11], [-2.15, 2.16, 26.98], [-0.07, 2.21, 28.56], [-8.52, 7.08, 28.47], [-8.52, 4.75, 29.62], [-8.63, 8.64, 6.93], [-2.48, 0.0, 7.05], [-6.14, 8.64, 7.04], [-6.48, 2.16, 8.65], [-6.48, 6.48, 8.65], [-4.32, 6.47, 10.22], [-4.32, 2.17, 10.22], [-4.32, 4.32, 11.74], [-4.32, 0.0, 11.74], [-2.16, 0.0, 13.27], [-6.48, 0.0, 13.27], [-2.16, 6.48, 14.8], [-2.16, 2.16, 14.8], [-4.32, 6.48, 16.32], [-4.32, 2.16, 16.32], [0.0, 0.0, 17.85], [-4.32, 0.0, 17.85], [-2.16, 8.64, 19.38], [-6.48, 0.0, 19.38], [-2.16, 6.48, 20.91], [-6.48, 6.48, 20.91], [-4.32, 6.48, 22.43], [-4.32, 2.16, 22.43], [0.0, 0.0, 23.96], [-4.32, 0.0, 23.96], [-2.17, 8.62, 25.48], [-6.47, 0.05, 25.47], [-6.47, 2.16, 27.14], [-6.48, 6.48, 26.9], [-4.44, 5.88, 28.48], [-4.23, 2.12, 28.56], [-4.42, 8.22, 29.62], [-3.0, 3.89, 48.88], [-0.42, 3.02, 49.07], [-0.41, 3.03, 47.16], [-1.28, 4.75, 47.11], [-2.14, 2.16, 47.11], [-3.0, 3.89, 45.1], [-0.42, 3.02, 45.14], [-0.41, 3.02, 43.19], [-1.28, 4.75, 43.19], [-2.14, 2.16, 43.19], [-3.01, 3.89, 41.22], [-0.41, 3.02, 41.22], [-0.41, 3.02, 39.26], [-1.28, 4.75, 39.26], [-2.14, 2.16, 39.26], [-3.01, 3.89, 37.29], [-0.41, 3.02, 37.29], [-0.42, 3.04, 35.37], [-1.28, 4.76, 35.36], [-2.14, 2.16, 35.27], [-2.99, 3.91, 33.4], [-0.37, 3.21, 33.34], [-0.38, 2.84, 31.48], [-1.24, 4.85, 31.07], [-2.14, 2.16, 31.56], [-8.18, 5.62, 48.88], [-5.6, 4.75, 49.07], [-5.59, 4.76, 47.16], [-6.46, 6.48, 47.11], [-7.33, 3.89, 47.11], [-8.18, 5.62, 45.1], [-5.6, 4.75, 45.14], [-5.6, 4.75, 43.19], [-6.46, 6.48, 43.19], [-7.33, 3.89, 43.19], [-8.19, 5.62, 41.22], [-5.6, 4.75, 41.22], [-5.6, 4.75, 39.26], [-6.46, 6.48, 39.26], [-7.33, 3.89, 39.26], [-8.19, 5.62, 37.29], [-5.6, 4.75, 37.29], [-5.62, 4.76, 35.38], [-6.46, 6.48, 35.37], [-7.31, 3.86, 35.39], [-8.2, 5.63, 33.35], [-5.78, 4.76, 33.37], [-5.59, 4.82, 31.52], [-6.46, 6.48, 31.45], [-7.4, 4.04, 31.09], [-1.27, 0.44, 48.88], [-7.33, 8.2, 49.07], [-7.32, 8.21, 47.16], [-8.19, 1.29, 47.11], [-0.41, 7.34, 47.11], [-1.27, 0.43, 45.1], [-7.33, 8.21, 45.14], [-7.33, 8.21, 43.19], [-8.19, 1.3, 43.19], [-0.41, 7.34, 43.19], [-1.28, 0.43, 41.22], [-7.33, 8.21, 41.22], [-7.33, 8.21, 39.26], [-8.19, 1.3, 39.26], [-0.41, 7.34, 39.26], [-1.28, 0.43, 37.29], [-7.33, 8.21, 37.29], [-7.32, 8.21, 35.38], [-8.21, 1.29, 35.27], [-0.4, 7.34, 35.28], [-1.29, 0.42, 33.4], [-7.15, 8.2, 33.38], [-7.34, 8.14, 31.53], [-8.09, 1.32, 31.69], [-0.41, 7.42, 31.63], [-6.45, 2.17, 48.88], [-3.87, 1.29, 49.07], [-3.86, 1.3, 47.16], [-4.74, 3.02, 47.11], [-5.6, 0.43, 47.11], [-6.46, 2.16, 45.1], [-3.87, 1.29, 45.14], [-3.87, 1.3, 43.19], [-4.73, 3.02, 43.19], [-5.6, 0.43, 43.19], [-6.46, 2.16, 41.22], [-3.87, 1.3, 41.22], [-3.87, 1.3, 39.26], [-4.73, 3.02, 39.26], [-5.6, 0.43, 39.26], [-6.46, 2.16, 37.29], [-3.87, 1.3, 37.29], [-3.88, 1.29, 35.37], [-4.71, 3.02, 35.27], [-5.6, 0.45, 35.39], [-6.46, 2.16, 33.46], [-3.9, 1.1, 33.34], [-3.9, 1.48, 31.49], [-4.83, 3.0, 31.69], [-5.52, 0.28, 31.11], [-4.73, 7.35, 48.88], [-2.14, 6.48, 49.07], [-2.13, 6.48, 47.16], [-3.01, 8.21, 47.11], [-3.87, 5.61, 47.11], [-4.73, 7.35, 45.1], [-2.14, 6.48, 45.14], [-2.14, 6.48, 43.19], [-3.01, 8.21, 43.19], [-3.87, 5.62, 43.19], [-4.73, 7.34, 41.22], [-2.14, 6.48, 41.22], [-2.14, 6.48, 39.26], [-3.01, 8.21, 39.26], [-3.87, 5.62, 39.26], [-4.73, 7.34, 37.29], [-2.14, 6.48, 37.29], [-2.15, 6.49, 35.39], [-2.99, 8.2, 35.36], [-3.87, 5.61, 35.28], [-4.72, 7.34, 33.35], [-2.14, 6.48, 33.33], [-2.14, 6.48, 31.48], [-3.04, 8.12, 31.06], [-3.87, 5.55, 31.62]], "relaxed_positions_A": [[-4.31, 4.32, 6.93], [-6.8, 4.32, 7.05], [-1.82, 4.32, 7.04], [-2.16, 6.48, 8.65], [-2.16, 2.16, 8.65], [-8.64, 2.15, 10.22], [-0.0, 6.49, 10.22], [0.0, 0.0, 11.74], [0.0, 4.32, 11.74], [-6.48, 4.32, 13.27], [-2.16, 4.32, 13.27], [-6.48, 2.16, 14.8], [-6.48, 6.48, 14.8], [0.0, 2.16, 16.32], [0.0, 6.48, 16.32], [-4.32, 4.32, 17.85], [0.0, 4.32, 17.85], [-6.48, 4.32, 19.38], [-2.16, 4.32, 19.38], [-6.48, 2.16, 20.91], [-2.16, 2.16, 20.91], [0.0, 2.16, 22.43], [0.0, 6.48, 22.43], [-4.32, 4.32, 23.96], [0.0, 4.32, 23.96], [-6.49, 4.25, 25.47], [-2.15, 4.35, 25.49], [-2.16, 6.48, 27.14], [-2.16, 2.16, 26.96], [-0.09, 2.23, 28.59], [-8.48, 7.08, 28.5], [-8.51, 4.75, 29.6], [-8.63, 8.64, 6.93], [-2.48, 0.0, 7.05], [-6.14, 8.64, 7.04], [-6.48, 2.16, 8.65], [-6.48, 6.48, 8.65], [-4.32, 6.47, 10.22], [-4.32, 2.17, 10.22], [-4.32, 4.32, 11.74], [-4.32, 0.0, 11.74], [-2.16, 0.0, 13.27], [-6.48, 0.0, 13.27], [-2.16, 6.48, 14.8], [-2.16, 2.16, 14.8], [-4.32, 6.48, 16.32], [-4.32, 2.16, 16.32], [0.0, 0.0, 17.85], [-4.32, 0.0, 17.85], [-2.16, 8.64, 19.38], [-6.48, 0.0, 19.38], [-2.16, 6.48, 20.91], [-6.48, 6.48, 20.91], [-4.32, 6.48, 22.43], [-4.32, 2.16, 22.43], [0.0, 0.0, 23.96], [-4.32, 0.0, 23.96], [-2.17, 8.6, 25.49], [-6.47, 0.07, 25.47], [-6.48, 2.16, 27.16], [-6.48, 6.48, 26.87], [-4.47, 5.88, 28.5], [-4.22, 2.09, 28.59], [-4.42, 8.21, 29.61], [-3.0, 3.89, 48.88], [-0.42, 3.02, 49.08], [-0.41, 3.03, 47.16], [-1.28, 4.75, 47.12], [-2.14, 2.16, 47.12], [-3.0, 3.89, 45.11], [-0.42, 3.02, 45.14], [-0.42, 3.02, 43.2], [-1.28, 4.75, 43.2], [-2.14, 2.16, 43.2], [-3.01, 3.89, 41.23], [-0.42, 3.02, 41.23], [-0.42, 3.02, 39.26], [-1.28, 4.75, 39.26], [-2.14, 2.16, 39.26], [-3.01, 3.89, 37.3], [-0.42, 3.02, 37.3], [-0.41, 3.04, 35.35], [-1.29, 4.76, 35.36], [-2.14, 2.16, 35.28], [-2.99, 3.9, 33.39], [-0.38, 3.19, 33.35], [-0.39, 2.85, 31.46], [-1.23, 4.84, 31.1], [-2.14, 2.16, 31.56], [-8.18, 5.62, 48.88], [-5.6, 4.75, 49.08], [-5.59, 4.76, 47.16], [-6.47, 6.48, 47.12], [-7.33, 3.89, 47.12], [-8.19, 5.62, 45.11], [-5.6, 4.75, 45.14], [-5.6, 4.75, 43.2], [-6.46, 6.48, 43.2], [-7.33, 3.89, 43.2], [-8.19, 5.62, 41.23], [-5.6, 4.75, 41.23], [-5.6, 4.75, 39.26], [-6.46, 6.48, 39.26], [-7.33, 3.89, 39.26], [-8.19, 5.62, 37.3], [-5.6, 4.75, 37.3], [-5.61, 4.76, 35.36], [-6.46, 6.48, 35.38], [-7.32, 3.86, 35.4], [-8.2, 5.62, 33.34], [-5.78, 4.76, 33.38], [-5.58, 4.82, 31.5], [-6.47, 6.48, 31.47], [-7.39, 4.02, 31.12], [-1.27, 0.44, 48.88], [-7.33, 8.2, 49.08], [-7.32, 8.21, 47.16], [-8.19, 1.29, 47.12], [-0.42, 7.34, 47.12], [-1.27, 0.43, 45.11], [-7.33, 8.21, 45.14], [-7.33, 8.21, 43.2], [-8.19, 1.3, 43.2], [-0.42, 7.34, 43.2], [-1.28, 0.43, 41.23], [-7.33, 8.21, 41.23], [-7.33, 8.21, 39.26], [-8.19, 1.3, 39.26], [-0.42, 7.34, 39.26], [-1.28, 0.43, 37.3], [-7.33, 8.21, 37.3], [-7.32, 8.2, 35.36], [-8.21, 1.29, 35.28], [-0.41, 7.34, 35.29], [-1.3, 0.42, 33.39], [-7.15, 8.2, 33.38], [-7.35, 8.14, 31.51], [-8.1, 1.31, 31.7], [-0.42, 7.4, 31.66], [-6.46, 2.17, 48.88], [-3.87, 1.29, 49.08], [-3.86, 1.3, 47.16], [-4.74, 3.02, 47.12], [-5.6, 0.43, 47.12], [-6.46, 2.16, 45.11], [-3.87, 1.29, 45.14], [-3.87, 1.3, 43.2], [-4.74, 3.02, 43.2], [-5.6, 0.43, 43.2], [-6.46, 2.16, 41.23], [-3.87, 1.3, 41.23], [-3.87, 1.3, 39.26], [-4.74, 3.02, 39.26], [-5.6, 0.43, 39.26], [-6.46, 2.16, 37.3], [-3.87, 1.3, 37.3], [-3.88, 1.29, 35.35], [-4.71, 3.03, 35.28], [-5.6, 0.45, 35.4], [-6.46, 2.16, 33.44], [-3.91, 1.12, 33.35], [-3.9, 1.48, 31.46], [-4.83, 3.01, 31.71], [-5.54, 0.3, 31.12], [-4.73, 7.35, 48.88], [-2.15, 6.48, 49.08], [-2.14, 6.49, 47.16], [-3.01, 8.21, 47.12], [-3.87, 5.61, 47.12], [-4.73, 7.35, 45.11], [-2.14, 6.48, 45.14], [-2.14, 6.48, 43.2], [-3.01, 8.21, 43.2], [-3.87, 5.62, 43.2], [-4.74, 7.34, 41.23], [-2.14, 6.48, 41.23], [-2.14, 6.48, 39.26], [-3.01, 8.21, 39.26], [-3.87, 5.62, 39.26], [-4.74, 7.34, 37.3], [-2.14, 6.48, 37.3], [-2.14, 6.48, 35.38], [-3.0, 8.2, 35.36], [-3.88, 5.62, 35.29], [-4.73, 7.34, 33.34], [-2.15, 6.48, 33.35], [-2.14, 6.48, 31.49], [-3.05, 8.12, 31.09], [-3.86, 5.56, 31.66]], "largest_force_eV_per_A": 0.052}, "notes_on_the_results": {"warnings": ["GaSb's bare levels, and so the dipole, are those of its partly filled plane, and may be far from a real surface's. So may the line-up, where the crystals hardly bond.", "The slab of SrTiO₃ carries a field, by which its levels are put 0.17 eV lower at the interface than in its middle. The values are less sure for that.", "In r²SCAN's narrower gaps the two crystals' bands overlap, so charge that passes between them may make the offsets too small.", "Alone, the slab of GaSb has rearranged, moving an atom of Ga by 1.3 Å. Its bare levels are that slab's, and the work is measured against it."]}, "run_times": ["structure search with the learned potential PET-MAD and D3 (189 atoms): 622 s on 16 vCPUs (AMD EPYC).", "r²SCAN+rVV10 potentials and edges of a bulk crystal in our DFT code, 2 runs (2 to 5 atoms): 4 s each on 16 vCPUs (AMD EPYC).", "HSE06 band edges of a bulk crystal in our DFT code, 2 runs (2 to 5 atoms): 5 to 8 s each on 16 vCPUs (AMD EPYC, Intel Xeon).", "r²SCAN+rVV10 relaxation of a slab in our DFT code, 8 runs (64 to 189 atoms): 70 to 3,420 s each on 16 vCPUs (AMD EPYC, Intel Xeon).", "r²SCAN+rVV10 single point of a slab in our DFT code, 3 runs (189 atoms): 315 to 546 s each on 60 vCPUs (Intel Xeon).", "r²SCAN+rVV10 single point of a slab in our DFT code, 4 runs (64 to 125 atoms): 90 to 205 s each on 16 vCPUs (AMD EPYC)."]}